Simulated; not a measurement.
{"property": "local vibrational modes of a defect", "host": "wurtzite AlN", "formula": "AlN", "defect": "Ga on a site of Al paired with Si on a site of Al", "symbol": "Ga_Al–Si_Al", "charge": "+1", "space_group_of_the_host": "P6_3mc", "series": ["Local modes of Si on a site of Al paired with another defect, in wurtzite AlN", "Local modes of Ga_Al–Si_Al in wurtzite AlN, by charge", "Local modes of Ga_Al–Si_Al(+1) across hosts"], "method": "Every value is calculated by DFT, and not measured, in the plane-wave PAW program VASP 6.6.1, and is in the meta-GGA r²SCAN unless it's under another method's name. The cell has 72 sites, on the lattice of r²SCAN in our DFT code, with one mean-value k-point, a cutoff of 500 eV and the PAW files Al, Ga_d_GW, N_GW_new and Si. Its charge has a uniform background, and its forces no correction for that. Each run began with a rough one in PBEsol, from neutral atoms, whose mismatch in charge can set off a BRMIX warning there. The form and spin that it starts from were the lowest at this charge in HSE06, in a search of many sites, shapes and spins in our DFT code, on an earlier build, in which this charge is stable for some Fermi levels. That leaves out states whose carrier spreads into the host's bands. Such a search misses a lower form in about 4% of cases. r²SCAN relaxed that start, and moved the light atom (Si#1) by ±0.02 Å along three axes. The other force constants began as the perfect supercell's in r²SCAN, with guessed springs for new bonds. Those that a local mode needs were then calculated, by further moves along it, until at least 95% of it lay along calculated moves. That analysis is by our own code. To compare methods, the screened hybrid HSE06 and the GGAs PBEsol and RPBE were each set to relax the defect in that cell, and to move one light atom there along its stiffest axis. All keep that one lattice. Each method's own would change its values. There is no dispersion term, spin–orbit coupling, temperature or zero-point expansion of the lattice.", "lab_check": "For modes of heavier atoms, r²SCAN passed a check against 45 measured lines in semiconductors, with none in an oxide. It found no mode for one. Its harmonic values of the rest were 2.0% off on average and 9% at worst, and its changes between defects in one host were 8% off, with the right sign in 269 of the 270 that were over 3%. HSE06 was about 2% off, and PBEsol and RPBE 3 to 4% too low. Over both H and heavier atoms, 45 isotope shifts were 4.6% off. Most of the measured lines were read in abstracts, reviews and tables, and no mode in a gap of the host's bands was among them.", "known_error": "In 95 defects in oxides, nitrides and other crystals with wide gaps, a cell of about twice this size changed local modes by 0.5% on average and 2.6% at most, but for one that relaxed otherwise. A 2×2×2 k-mesh changed those of about 120 defects by 0.2% on average and 3% at most. Harder PAW files at 950 eV changed 115 defects' modes by 0.5% on average and 7% at most. Moving every atom changed three defects' by at most 0.2%. A mode near a band's edge can count as local in one cell and not in another, and one can be missed if it's weakly localised, above all in a gap, or if it lies mostly on a displaced neighbour. Under 1,000 cm⁻¹ HSE06's values, which come from its forces, are now and then rough. ", "definitions": "A local mode here lies outside the perfect crystal's phonon bands (over 1% above their top, or in a gap and 2.5% clear of them), and has at least 30% of its kinetic energy on the light atoms and their neighbours. The defect's other atoms may have modes of their own, which are given apart, and only where they were calculated and lie over 2% above the bands. The point group is that of the atoms within about 3 Å of the defect, to 0.05 Å. Modes that it makes degenerate are given as one, at their mean, since the cell's shape and its k-points can split them, and can lower the point group too. Wavenumbers are harmonic unless they're called anharmonic, and are for each element's commonest isotope. Whether a mode shows in infrared absorption or Raman scattering isn't calculated. A light atom's force constants and own wavenumbers are with every other atom held, along its three principal axes, and aren't lines of a spectrum. Its quartiles are those of the wavenumbers among which its kinetic energy along that axis is shared once all atoms move. Inside the host's bands these are rough, since they rest mostly on the perfect crystal's force constants, and are no sharp lines. A small v is a vacancy.", "structure_in_r²SCAN": {"shape": "One Ga lies on a 4-fold site of Al, with 4 N at 1.93 to 2.00 Å. One Si lies on a 4-fold site of Al, with 4 N at 1.77 to 1.78 Å. Those two atoms are 3.12 Å apart.", "point_group": "C1", "atoms_Å": {"Si#1": "0.000 0.000 0.000", "N#2": "-0.036 1.671 -0.585", "N#3": "-1.456 -0.842 -0.568", "N#4": "1.464 -0.834 -0.567", "N#5": "0.005 0.008 1.782", "Ga#6": "1.576 2.695 0.007"}, "largest_force_left_eV/Å": 0.009}, "electrons_in_r²SCAN": {"net_spin_μB": 0, "least_gap_within_one_spin_at_the_k_point_eV": 5.9, "energies_of_other_net_spins_above_it_unrelaxed_eV": {"2 μB": 5.86}}, "top_of_the_host's_phonon_bands_in_r²SCAN": "898 cm⁻¹, from the force constants of a perfect cell of 160 sites. Those lack the long-range field of the longest longitudinal optical waves, which may lie higher, or in a gap. Without that field a gap among the optical bands can also close, and a mode in it then isn't listed.", "local_modes": "In r²SCAN none was found about Si#1, whose motion is shared among the host's own modes, or only weakly localised.", "light_atoms_in_r²SCAN": [{"atom": "Si#1", "neighbours_Å": {"N#2": 1.77, "N#3": 1.775, "N#4": 1.777, "N#5": 1.782}, "principal_axes": [{"axis": "-0.22 0.97 -0.10", "force_constant_eV/Å²": 32.1, "own_wavenumber_cm⁻¹": 559, "quartiles_cm⁻¹": [350, 500, 730]}, {"axis": "0.97 0.22 0.03", "force_constant_eV/Å²": 31.7, "own_wavenumber_cm⁻¹": 555, "quartiles_cm⁻¹": [350, 470, 720]}, {"axis": "-0.05 0.09 0.99", "force_constant_eV/Å²": 29.8, "own_wavenumber_cm⁻¹": 539, "quartiles_cm⁻¹": [290, 440, 710]}]}], "own_wavenumber_of_Si#1_along_its_stiffest_axis": {"by_method_cm⁻¹": {"r²SCAN": 559, "HSE06": 564, "PBEsol": 550, "RPBE": 552}, "methods'_range_as_%_of_their_mean": 2.4}, "bonds_by_method_Å": {"mean from Si#1 to N#2, N#3, N#4 and N#5": {"r²SCAN": 1.776, "HSE06": 1.774, "PBEsol": 1.778, "RPBE": 1.778}}, "host_crystal": {"primitive_cell_Å": ["3.1071 0.0000 0.0000", "-1.5536 2.6908 0.0000", "0.0000 0.0000 4.9789"], "supercell_matrices": {"72 sites": [[-3, -1, -1], [3, 1, -1], [0, -3, 1]]}}, "run_times": ["r²SCAN relaxation, force constants and local modes, in VASP, in the small cell (72 atoms): 622 s on 16 vCPUs (AMD EPYC).", "HSE06 relaxation and displacements, in VASP, in the small cell (72 atoms): 874 s on 16 vCPUs (AMD EPYC).", "PBEsol relaxation and displacements, in VASP, in the small cell (72 atoms): 108 s on 16 vCPUs (AMD EPYC).", "RPBE relaxation and displacements, in VASP, in the small cell (72 atoms): 115 s on 16 vCPUs (AMD EPYC).", "r²SCAN single point at another spin, in VASP, in the small cell (72 atoms): 97 s on 16 vCPUs (Intel Xeon)."]}